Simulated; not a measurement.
{"formula": "HfTa3Mn8", "space_group": "P3m1", "property": "orbital make-up of the electronic states", "method": {"name": "r²SCAN, with Löwdin's projections of the states", "program": "our DFT code", "known_error": "In our tests on 61 crystals, our DFT code and VASP agreed within 0.05 eV on a centre and 1 point on a share nine times in ten, but another choice of orbitals often changes a share by 10 to 60% of itself, and typically moves a centre by 0.1 eV, or by 0.3 for an early metal's d and 0.7 for a metal's p."}, "notes": ["Our DFT code projects the states on free atoms' orbitals, made orthogonal by Löwdin's method, and our own script averages over energy, so counts and shares are approximate.", "A shell's centre is the mean energy of the middle 80% of its filled states, over all its element's atoms, and its marks are the means around their 10% and 90% points. Its count includes its share of the bonds, so a formally empty shell has one too.", "Energies are from the Fermi level, and states are counted down to −12 eV, or −17 for Hf 5d and Ta 5d. A shell may have gaps between its marks, so its centre is a mean and needn't be a level. Weight in a distant band can pull a mark far out, and the centre too.", "Densities of states are of both spins, and are converged to about 5%, except beside narrow peaks and in dips. Those at the Fermi level are averaged over about 0.1 eV, so beside a steep edge they take in its tail.", "The rest of the states lies in shells that aren't named, such as most elements' outer s, or in no orbital, as between the atoms. Most metals' empty p shells aren't projected on, so their neighbours' counts and shares take in part of that weight.", "These states are calculated without spin–orbit coupling, which would split Hf 5d and Ta 5d.", "The remaining notes are on the crystal's structure and ground state.", "r²SCAN can give a metal moments that are too large, or that the real one lacks, and can choose the wrong order."], "caution": "The crystal's structure or ground state is in some doubt; see the notes after the results.", "structure": {"cell": {"a": 4.984, "c": 8.115}, "sites": [["Hf", "1a", 0, 0, 0], ["Ta", "1a", 0, 0, 0.3771], ["Ta", "1b", "1/3", "2/3", 0.5022], ["Ta", "1b", "1/3", "2/3", 0.8655], ["Mn", "1c", "2/3", "1/3", 0.4389], ["Mn", "1c", "2/3", "1/3", 0.9335], ["Mn", "3d", 0.4957, 0.5043, 0.1893], ["Mn", "3d", 0.8381, 0.1619, 0.6842]], "relaxed_in": "r²SCAN", "starting_structure": "a guess, made by putting other elements into another crystal's structure, and relaxing or resizing it with learned potentials"}, "values": {"filled_shells": {"Hf 5d": {"electrons_per_atom": 3.3, "centre_eV": -2.22, "lower_mark_eV": -4.6, "upper_mark_eV": -0.5}, "Ta 5d": {"electrons_per_atom": 4.1, "centre_eV": -2.15, "lower_mark_eV": -4.5, "upper_mark_eV": -0.5}, "Mn 3d": {"electrons_per_atom": 5.7, "centre_eV": -2.7, "lower_mark_eV": -4.3, "upper_mark_eV": -0.8}}, "states_at_the_fermi_level_per_eV_per_atom": 0.66, "mean_states_per_eV_per_atom_in_ranges_from_the_fermi_level": {"−1.5 to 0 eV": 1.0, "−0.3 to 0 eV": 0.69, "0 to 0.3 eV": 0.85, "0 to 1.5 eV": 1.08}, "shares_at_the_fermi_level_percent": {"Mn 3d": 56, "Ta 5d": 27, "Hf 5d": 6, "the rest": 12}, "states_at_the_fermi_level_per_eV_per_atom_of_its_element": {"Hf 5d": 0.44, "Ta 5d": 0.71, "Mn 3d": 0.56}}, "ground_state": {"method": "r²SCAN", "program": "our DFT code", "energy_above_hull_meV_per_atom": 36, "magnetic_order": "ferrimagnetic", "kind_of_order_is_decided_in_this_method": false}, "notes_on_the_results": {"notes": ["Within 1.5 eV of the Fermi level the density of states, per eV and atom and averaged over about 0.1 eV, is highest (1.45) at +0.90 eV. Within 1.5 eV of the Fermi level it is lowest (0.66) at −0.05 eV.", "The remaining notes are on the crystal's structure and ground state.", "The magnetic order is undecided, since the runs disagree on how the lowest states rank.", "In its magnetic order, a distortion strains the crystal by up to 0.9% and shifts atoms by up to 0.08 Å, which is averaged out in the structure that is given."]}, "run_times": {"this_property": ["Our DFT code, r²SCAN single point with density of states (12 atoms, 320 k-points, 1,800-point k-mesh for the density of states, spin-polarised): 4.4 min on 16 vCPUs (AMD EPYC)."]}}